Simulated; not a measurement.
{"formula": "CeGd3S4", "space_group": "C2/m", "property": "plasma frequency and Fermi velocity", "method": {"name": "r²SCAN", "program": "The DFT code and BoltzTraP2 26.3.1", "known_error": "In our tests on 28 metals, its plasma frequencies missed the measured ones by 13% in the median and were mostly too high, most of all in the magnets Fe and FeSn, at 1.7 and 2.6 times the measured."}, "notes": ["BoltzTraP2 interpolated the bands from 4753 irreducible k-points. The sums over the Fermi surface are at 300 K, without spin–orbit coupling. The plasma frequency is Drude's, unscreened. All electrons are taken to have one mean free path λ, which isn't calculated. Correlations that make electrons heavier are left out.", "These are the figures of the magnetic order that is given, and can change much with that order.", "Where Ce's 4f states lie at the Fermi level, their correlation can make the real velocity and plasma frequency far lower.", "The remaining notes are on the crystal's structure and ground state.", "r²SCAN leaves the 4f electron of trivalent Ce at the Fermi level, which can make an insulator a metal. A partly filled 4f shell has several states in r²SCAN, and a calculation can end in one that is up to 0.1 eV per atom above the lowest.", "r²SCAN can give a metal moments that are too large, or that the real one lacks, and can choose the wrong order."], "caution": "The crystal's structure or ground state is in some doubt; see the notes after the results.", "values": {"plasma_frequency_eV": 3.8, "rms_fermi_velocity_1e5_m_per_s": 4.88, "resistivity_times_mean_free_path_1e-16_ohm_m2": 19.1, "lowest_plasma_frequency_eV": 3.02, "highest_plasma_frequency_eV": 4.38, "resistivity_times_mean_free_path_along_best_axis_1e-16_ohm_m2": 15.4, "resistivity_times_mean_free_path_along_worst_axis_1e-16_ohm_m2": 25.7, "spin_polarisation_of_current_percent": 44}, "structure": {"cell": {"a": 13.279, "b": 3.98, "c": 6.901, "beta": 100.03}, "sites": [["Ce", "2a", 0, 0, 0], ["Gd", "2d", 0, 0.5, 0.5], ["Gd", "4i", 0.2515, 0, 0.7501], ["S", "4i", 0.1264, 0, 0.3821], ["S", "4i", 0.3703, 0, 0.13]], "relaxed_in": "r²SCAN", "starting_structure": "a guess, made by putting other elements into another crystal's structure, and relaxing or resizing it with learned potentials"}, "ground_state": {"method": "r²SCAN", "program": "dft", "energy_above_hull_meV_per_atom": 2, "magnetic_order": "ferrimagnetic", "kind_of_order_is_decided_in_this_method": false}, "notes_on_the_results": {"notes": ["The plasma frequency is 4.38 eV along b, 3.89 at 11° from c and 3.02 at 11° from the normal to the bc plane, with a root mean square of 3.80.", "The resistivity times λ is 15.4 × 10⁻¹⁶ Ω m² along b, 18.7 at 17° from c and 25.7 at 17° from the normal to the bc plane, with a harmonic mean of 19.1.", "The mean plasma frequency is 3.23 eV for the majority spin and 2.02 eV for the minority spin, which add in squares. In these sums the two spins have 0.24 and 0.29 states per eV and atom, with root-mean-square velocities of 6.13 and 3.50 × 10⁵ m/s. With one relaxation time, the current's spin polarisation is 44%, in favour of the majority spin.", "The remaining notes are on the crystal's structure and ground state.", "The magnetic order is undecided, since the lowest states are too close to rank with confidence."]}, "run_times": {"this_property": ["r²SCAN single point with band energies, 17 runs (8 atoms, 560 k-points, spin-polarised): from 56 s to 5.2 min (both of those: bands at 594 k-points) on 16 vCPUs (Intel Xeon), summing to 28 min.", "BoltzTraP2, band interpolation and Boltzmann transport, 3 runs (8 atoms, 12 bands): from 7 s (218 irreducible k-points) to 19 s (1,718 irreducible k-points) on 4 vCPUs (Intel Xeon), summing to 37 s.", "BoltzTraP2, band interpolation and Boltzmann transport (8 atoms, 12 bands, 4,753 irreducible k-points): 46 s on 32 vCPUs (AMD EPYC).", "Together these used 7.8 vCPU-hours."]}}